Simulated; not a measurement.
{"property": "cleavage", "host": "Si", "host_structure": "diamond-cubic", "plane": "(1 0 0)", "series": ["The cleavage of diamond-cubic Si", "The cleavage of diamond-cubic crystals on (1 0 0)"], "definition": "The work of separation is the energy to part the crystal at a cut, per unit area, and so is the sum of the two new faces' energies. The rigid one moves the two sides apart with no atom relaxed, and the traction is its slope with the opening. The cut is the one with the lowest relaxed work that was found in the plane's own cell, and the lowest work also counts any wider cell that was searched. Griffith's toughness is the stress intensity at which a sharp mode-I crack on this plane releases the lowest work, by anisotropic elasticity in plane strain. It is given as a range over the directions of the crack's front. It leaves out lattice trapping and plastic flow, so a ductile metal's real toughness is far higher. The z axis is the plane's normal, so a slab's upper face is (1 0 0).", "method": "r²SCAN in VASP 6.6.1 (a patched build), on 14 atoms that are 19.0 Å thick, in a cell of 3.85 × 3.85 Å, with about 12.5 Å of vacuum once they're apart. The learned potential PET-MAD ranked 1 cut of the plane's own cell, and searched the lowest for other forms, in 34 relaxations from shakes and bursts of heat. It searched 3 doubled cells and the 2×2 one likewise, for reconstructions and stepped cuts, in 3918 more. r²SCAN then relaxed the starts that are listed, and every value and structure here is DFT's. No atom was added or removed, and a reconstruction of a longer period would be missed. Proposed forms in which a layer peels off, or a whole dense plane of a clean face slides onto other sites, were left out, since in a metastable crystal they begin another phase. The slab's middle, with 4 of its atoms, was held as in the crystal. The rest was relaxed on 36 k-points, and the energy is on 98 k-points, with Gaussian smearing of 0.1 eV and, where its faces differ, a dipole correction. A relaxation had that only if the slab has a gap and its two vacuum levels differ by over 1 eV. The closed cell has the same points in the plane, and its cut was opened by lengthening its third vector, with fewer points along that as it opens. All values are from plane waves to 600 eV and the PAW dataset Si. Stresses were corrected for the basis's Pulay stress. Moments, parallel on each face, were tried on the atoms that lose bonds, in the rigid cut and in any low slab with a gap under 0.6 eV. A magnetic state is given if it's over 4 meV lower, so where moments are just setting in, a traction can be too high by a few per cent of the peak. PBEsol and r²SCAN+rVV10 repeated the key energies, and the traction at r²SCAN's peak, as single points on its structures, strained to their own lattices, but for r²SCAN+rVV10, which is on r²SCAN's. HSE06 repeated the relaxed work on the unstrained structures and 16 k-points, with r²SCAN's change to the finer mesh added. The other functionals had the starting moments of r²SCAN's magnetic states, and tried no others. Bader's charges are from critic2. Its grid moves them by up to 0.04 e among the perfect crystal's like atoms, whose mean is given. In Si's buckled faces they make the raised atoms positive, though those are usually held to take the electrons, so they aren't a measure of how the dangling bonds are filled. Neighbours are listed out to 2.87 Å, or to 1.22 times the nearest one's distance if that is more, and gaps are those on the k-mesh. There is no spin–orbit coupling, zero-point motion or temperature.", "known_errors": "On the cases calculated so far, the main method missed its check against published measurements, most of them taken from abstracts or at second hand: Griffith's toughness was off by 31% (0.18 MPa√m) at the median of 37 measured planes of brittle crystals, and too low in 25, and the order was right in 92% of the pairs whose measurements differ by over 30%. The plane of lowest toughness was one that is seen to cleave most readily in 36 of 47 crystals. In a sample of planes, a finer k-mesh or a thicker slab moved the work by under 1%, but by 3% where a face reconstructs deeply. Single points in a second code, our DFT code, on the same structures gave most works within 2%, and all within about 4%. With dispersion a slab still attracts its images: twice the vacuum raised such functionals' works by up to 0.013 J/m², which is 3% of a layered crystal's. A harder search of the wider cells was then added wherever a wider form competes, except in metallic elements, but such a plane may have a still lower one. The traction is that of the cut of the lowest rigid work, and on the learned potential another cut's peak is over 10% lower in 4% of planes.", "doubts": ["Some of these results are doubtful; see the notes after them."], "rigid_work_of_separation_J_per_m2": {"r2SCAN": 4.86, "PBEsol": 4.59, "r2SCAN+rVV10": 5.12}, "relaxed_work_of_separation_J_per_m2": {"r2SCAN": 4.69, "PBEsol": 4.37, "r2SCAN+rVV10": 4.94, "HSE06": 4.72}, "relaxed_work_of_separation_in_a_wider_cell_J_per_m2": {"r2SCAN": 2.93, "PBEsol": 2.68, "r2SCAN+rVV10": 3.2, "HSE06": 2.87}, "agreement_on_the_lowest_work": "The methods span 0.52 J/m², or 18% of their mean size.", "peak_traction_GPa": {"r2SCAN": 34.0, "PBEsol": 30.4, "r2SCAN+rVV10": 34.1}, "agreement_on_the_traction": "The methods span 3.7 GPa, or 11% of their mean size.", "opening_at_the_peak_r2SCAN_ang": 0.6, "Griffith_toughness_r2SCAN_MPa_sqrt_m": [0.7, 0.71], "stiffness_along_the_normal_r2SCAN_GPa": 169, "cut": {"bonds_broken_in_the_cell": "2 Si–Si of 2.36 Å", "outermost_atoms": "1 Si on both faces", "gap_between_its_atomic_planes_ang": 1.36, "bonds_broken_per_nm2": 13.5, "rigid_work_per_broken_bond_r2SCAN_eV": 2.24}, "perfect_crystal_r2SCAN": {"space_group": "Fd-3m (227)", "conventional_cell_to_which_the_indices_refer": {"a_ang": 5.44}, "gap_eV": 0.8, "atoms": [{"element": "Si", "neighbours_ang": "4 Si at 2.356", "bader_charge_e": 0.0}]}, "rigid_opening_r2SCAN": {"columns": ["opening_ang", "energy_J_per_m2", "traction_GPa", "gap_eV", "largest_moment_muB"], "rows": ["0 | 0.0 | 0.0 | 0.78 | –", "0.15 | 0.105 | 13.5 | 0.66 | –", "0.3 | 0.392 | 24.2 | 0.44 | –", "0.45 | 0.817 | 31.7 | 0.13 | –", "0.6 | 1.321 | 34.0 | 0.0 | –", "0.8 | 1.992 | 31.2 | 0.0 | –", "1.05 | 2.688 | 26.8 | 0.0 | –", "1.4 | 3.471 | 18.6 | 0.0 | –", "1.9 | 4.157 | 9.88 | 0.0 | –", "2.6 | 4.605 | 3.8 | 0.0 | –", "3.6 | 4.822 | 0.9 | 0.0 | –", "apart | 4.861 | – | 0.0 | 0.08"]}, "starts_on_the_coarser_mesh_r2SCAN": [{"start": "the rigid cut", "work_J_per_m2": 4.89}, {"start": "a trial of moments", "work_J_per_m2": 4.85}, {"start": "a shake of the best", "work_J_per_m2": 4.69, "ended": "as the one given"}, {"start": "the potential's lowest", "cells": 4, "work_J_per_m2": 2.93, "ended": "as the one given"}, {"start": "the potential's lowest", "cells": 2, "work_J_per_m2": 3.08}, {"start": "the potential's lowest", "cells": 4, "cut": "another, which is stepped", "work_J_per_m2": 3.43}, {"start": "a shake of the best", "cells": 4, "work_J_per_m2": 2.93}], "relaxed_slab_r2SCAN": {"slab_gap_eV": 0.0, "work_function_eV": 5.19, "outermost_atoms_of_either_face": [{"element": "Si", "depth_ang": 0.0, "moved_outwards_ang": -0.15, "moved_sideways_ang": 0.68, "neighbours_ang": "2 Si at 2.362", "bader_charge_e": 0.15}, {"element": "Si", "depth_ang": 1.18, "moved_outwards_ang": 0.02, "moved_sideways_ang": 0.01, "neighbours_ang": "3 Si at 2.358, 1 Si at 2.389", "bader_charge_e": -0.11}], "structure": {"cell_ang": [[3.847, 0.0, 0.0], [0.0, 3.847, 0.0], [0.0, 0.0, 30.2]], "atoms_ang": ["Si 0.685 1.927 6.404", "Si 3.842 3.850 7.589", "Si 1.942 3.845 8.974", "Si 5.768 5.768 10.333", "Si 3.846 5.769 11.693", "Si 7.693 7.693 13.050", "Si 5.770 7.693 14.410", "Si 9.617 9.616 15.770", "Si 7.693 9.616 17.130", "Si 11.539 11.539 18.487", "Si 9.615 11.541 19.847", "Si 13.481 13.464 21.205", "Si 11.536 13.458 22.591", "Si 16.071 15.382 23.775"]}}, "slab_in_the_wider_cell_r2SCAN": {"cell": "7.69 × 7.69 Å", "sort": "a reconstruction of the same cut", "slab_gap_eV": 0.26, "ionisation_energy_of_the_highest_filled_level_which_may_be_a_surface_state_eV": 5.23, "outermost_atoms_of_either_face": [{"element": "Si", "depth_ang": 0.0, "neighbours_ang": "1 Si at 2.332, 2 Si at 2.382", "bader_charge_e": 0.35}, {"element": "Si", "depth_ang": 0.71, "neighbours_ang": "3 Si at 2.331", "bader_charge_e": -0.37}, {"element": "Si", "depth_ang": 1.45, "neighbours_ang": "1 Si at 2.330, 3 Si at 2.383", "bader_charge_e": 0.02}], "structure": {"cell_ang": [[7.693, 0.0, 0.0], [0.0, 7.693, 0.0], [0.0, 0.0, 30.2]], "atoms_ang": ["Si -0.993 1.924 6.845", "Si 3.954 3.742 7.577", "Si 1.922 3.847 8.824", "Si 5.800 5.772 10.439", "Si 3.826 5.771 11.691", "Si 7.693 7.694 13.050", "Si 5.769 7.694 14.410", "Si 9.616 9.618 15.770", "Si 7.693 9.618 17.130", "Si 11.559 11.541 18.488", "Si 9.585 11.540 19.740", "Si 13.463 13.464 21.355", "Si 11.431 13.569 22.602", "Si 16.378 15.388 23.334", "Si -0.636 5.770 6.131", "Si 3.955 7.799 7.578", "Si 1.923 7.694 8.824", "Si 5.738 9.618 10.439", "Si 3.778 9.617 11.693", "Si 7.693 11.541 13.050", "Si 5.769 11.541 14.410", "Si 9.616 13.464 15.770", "Si 7.693 13.464 17.130", "Si 11.607 15.388 18.486", "Si 9.647 15.387 19.740", "Si 13.462 17.311 21.355", "Si 11.430 17.206 22.601", "Si 16.021 19.235 24.048", "Si 4.481 1.924 6.131", "Si 7.584 3.952 7.578", "Si 5.769 3.849 9.113", "Si 9.645 5.771 10.230", "Si 7.760 5.771 11.693", "Si 11.539 7.694 13.050", "Si 9.616 7.694 14.410", "Si 13.462 9.618 15.770", "Si 11.539 9.618 17.130", "Si 15.318 11.541 18.486", "Si 13.433 11.541 19.949", "Si 17.309 13.463 21.066", "Si 15.495 13.360 22.601", "Si 18.598 15.388 24.048", "Si 4.838 5.770 6.845", "Si 7.584 7.589 7.577", "Si 5.769 7.695 9.113", "Si 9.587 9.617 10.230", "Si 7.712 9.618 11.691", "Si 11.539 11.541 13.050", "Si 9.616 11.541 14.410", "Si 13.462 13.464 15.770", "Si 11.539 13.464 17.130", "Si 15.366 15.387 18.488", "Si 13.492 15.388 19.949", "Si 17.309 17.310 21.066", "Si 15.494 17.416 22.602", "Si 18.240 19.235 23.334"]}}, "notes_on_the_results": {"doubts": ["From either of two starts, a single point for PBEsol's value kept under half the moments of the state that it repeats, so it may be another magnetic state's.", "The grid moves Bader's charges by up to 0.07 e among a slab's like atoms, so their mean is given, and a smaller charge means nothing."]}, "run_times": ["r²SCAN relaxation of the crystal, in VASP (2 atoms): 70 s on 16 vCPUs (AMD EPYC).", "a search of cuts and their faces on the learned potential PET-MAD (14 atoms): 93 s on 16 vCPUs (AMD EPYC).", "r²SCAN relaxation of a slab, in VASP, 4 runs (14 to 28 atoms): 119 to 1,441 s each on 16 vCPUs (AMD EPYC, Intel Xeon).", "r²SCAN relaxation of a slab, from a shake, in VASP (14 atoms): 1,909 s on 16 vCPUs (AMD EPYC).", "r²SCAN trial of moments, in VASP, 2 runs (14 to 28 atoms): 553 to 571 s each on 16 vCPUs (AMD EPYC, Intel Xeon).", "r²SCAN single point of the closed cell, in VASP, 2 runs (14 atoms): 67 to 74 s each on 16 vCPUs (AMD EPYC).", "r²SCAN single point of a slab, in VASP, 3 runs (14 atoms): 114 to 781 s each on 16 vCPUs (AMD EPYC, Intel Xeon).", "r²SCAN single point of a partly opened cut, in VASP, 10 runs (14 atoms): 118 to 500 s each on 16 vCPUs (AMD EPYC, Intel Xeon).", "PBEsol relaxation of the crystal, in VASP (2 atoms): 32 s on 16 vCPUs (AMD EPYC).", "PBEsol single point of the closed cell, in VASP (14 atoms): 34 s on 16 vCPUs (AMD EPYC).", "PBEsol single point of a slab, in VASP, 3 runs (14 atoms): 115 to 309 s each on 16 vCPUs (AMD EPYC, Intel Xeon).", "PBEsol single point of a partly opened cut, in VASP (14 atoms): 49 s on 16 vCPUs (AMD EPYC).", "r²SCAN+rVV10 single point of the closed cell, in VASP (14 atoms): 83 s on 16 vCPUs (AMD EPYC).", "r²SCAN+rVV10 single point of a slab, in VASP, 2 runs (14 atoms): 183 to 766 s each on 16 vCPUs (AMD EPYC, Intel Xeon).", "r²SCAN+rVV10 single point of a partly opened cut, in VASP (14 atoms): 174 s on 16 vCPUs (AMD EPYC).", "HSE06 single point of the closed cell, in VASP (14 atoms): 220 s on 32 vCPUs (AMD EPYC).", "HSE06 single point of a slab, in VASP, 3 runs (14 to 56 atoms): 347 to 2,014 s each on 32 vCPUs (AMD EPYC, Intel Xeon).", "a search of faces in a wider cell on the learned potential PET-MAD, 8 runs (28 to 56 atoms): 335 to 4,061 s each on 16 vCPUs (AMD EPYC, Intel Xeon).", "r²SCAN relaxation of a slab, in VASP, 3 runs (56 atoms): 394 to 1,586 s each on 32 vCPUs (AMD EPYC).", "r²SCAN trial of moments, in VASP, 2 runs (56 atoms): 951 to 1,579 s each on 32 vCPUs (AMD EPYC).", "r²SCAN relaxation of a slab, from a shake, in VASP (56 atoms): 2,421 s on 32 vCPUs (AMD EPYC).", "r²SCAN single point of a slab, in VASP, 4 runs (56 atoms): 484 to 893 s each on 32 vCPUs (AMD EPYC, Intel Xeon).", "PBEsol single point of a slab, in VASP, 2 runs (56 atoms): 487 to 1,084 s each on 32 vCPUs (AMD EPYC, Intel Xeon).", "r²SCAN+rVV10 single point of a slab, in VASP, 2 runs (56 atoms): 1,056 to 1,060 s each on 32 vCPUs (AMD EPYC).", "r²SCAN phonons and stiffness of the unstrained crystal, in VASP (32 atoms): 748 s on 32 vCPUs (AMD EPYC)."]}